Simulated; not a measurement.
{"reaction": "Ru(cyclo[CHCHCHCHN])(EtCp) + Si(O)(OSiH3)3 → Ru(cyclo[C(CH2CH2)CHCHCHCH])(cyclo[CHCHCHCHN]) + Si(OH)(OSiH3)3", "site": "Si(O)(OSiH3)3 stands for a non-bridging oxygen, which is an Si–O radical. The surface is silica.", "what": "Abstraction. It breaks C–H, and makes O–H.", "abbreviations": {"EtCp": "ethylcyclopentadienyl, C7H9"}, "about": "In area-selective deposition, unwanted growth often starts at a few sites or flaws of the surface that should stay bare. This is one first reaction at such a site, of a precursor, a fragment of one, an inhibitor, a co-reactant or a by-product. The second reactant is a small molecule that stands for one site of a surface, and its other groups only cap the bonds that would go on into the solid. It's free in the gas, so it lacks the solid's stiffness, crowding and neighbouring sites, and a cap that bends round and binds can set a value or a trend. Each molecule is taken as a monomer, though some dimerise, as many of Al's do. The entropies and rates are those of two free molecules, so they don't give a chance of sticking to a surface. The reaction was listed by rule, so the same pair may react faster in another way, and its molecules may never have been made. A complex may be held by a cap, and needn't be the lowest. Formulas show which atoms were joined at the start, and no multiple bonds.", "method": {"program": "PySCF 2.15.1, in Gaussian basis sets with density fitting. Elements beyond Kr have scalar-relativistic core potentials, and lighter ones no relativity.", "search": "The learned potential OrbMol-v2 searched each molecule's shapes, conformers and spins. It sought the path from random guesses with the bonds half made, and by drawing the free molecules together, and followed each saddle down on both sides. Isomers of one complex are taken to interconvert freely.", "structures": "The lowest few forms of each molecule and the lowest path's saddles were relaxed in ωB97X-D3(BJ), in def2-TZVP with def2-SVP on C and H. So were that path's intermediates, and the reactants' complex and the deepest one where the potential binds them by over 34 kJ/mol, in one whole spin. That functional also gave the harmonic vibrations (by finite differences), the dipoles, the Mayer bond orders and the Hirshfeld charges, whose free atoms are spherical, spin-restricted Hartree–Fock ones.", "energies": "Single points on those structures in def2-TZVPD, with no counterpoise correction. ωB97M-V is the main method, and each molecule has the spin that is lowest in it. Open shells are unrestricted, and so is a singlet saddle, pair's complex or molecule with a partly filled d shell, where ωB97X-D3(BJ) finds that lower. Those states were tested for stability only in that functional, from which the others start. The d⁰ molecules of Cr, Ru and Os were tested too, unless a doubt says otherwise, but are taken as open shells only where all four functionals prefer that by 8 kJ/mol or more, since exact exchange favours it. Other singlet molecules are restricted and untested. r²SCAN has no exact exchange, and usually puts barriers too low. Spin–orbit coupling is left out, but for the levels of free O, OH and halogen atoms, which are from separate first-order PBE0 runs in our DFT code.", "thermal_terms": "Ideal gases at 1 bar, of rigid rotors with unscaled harmonic vibrations, each in one conformer. The entropy of modes under about 100 cm⁻¹ is damped by Grimme's formula. All the methods share these terms.", "rates": "Transition-state theory from the free reactants over each saddle, with Eckart's tunnelling. That is in series with their meeting, as hard spheres 5 Å across, and with the products' parting, by detailed balance with such a meeting (or for a single product, with its falling apart at kT/h). They're forward rates, in the limit of high pressure, with any complex in a steady state. An error of 10 kJ/mol changes one eightfold at 300 °C. The shared entropies' error can be tenfold too, and isn't in the spread."}, "known_errors": ["Against measurements on small molecules, ωB97M-V missed three of our five marks. Its reaction enthalpies are off by 7 kJ/mol on average (8%) in 27 cases with no transition metal, which passed, and by 20 (24%) in 14 with one, which missed. Its 16 rates of abstraction are off threefold on average, which passed. Its 12 other rates are off twentyfold, and their changes between like cases by 106%, which missed. The worst are its only two of transition metals: Ti(NMe2)4 with NH3 is ten million times too slow, for no known reason, and Fe(CO)4 with H2, which changes spin, 20,000 times too fast. Its 20 activation energies are off by 7 kJ/mol (42%), which missed. In that order CCSD(T), which lacks that Ti case, is off by 6%, 16%, elevenfold, eightfold and 21%. Four more cases have no calculated rate. Nearly all the rates are of silanes and germanes, and none is of Mo, W, Ru, Rh or Ir, nor of an exchange between centres, a silylation, an addition to an oxo or a transfer of O.", "In 47 random cases with a rate, most of them small, a separate search from other random starts gave one over ten times higher in 1 (2%), by 300,000 times, and over ten times lower in 2.", "DFT refines only the potential's lowest saddle for a stage, unless that fails. ", "No site's model was checked against a measurement on a surface. So a small difference between two sites may be chance."], "molecules": {"Ru(cyclo[CHCHCHCHN])(EtCp)": {"spin": "singlet", "reacting_bonds": ["C–H 1.10 Å, order 0.97"], "charges_e": ["Ru +0.31", "C -0.12"], "dipole_D": 1.69, "symmetry_number": 1}, "Si(O)(OSiH3)3": {"spin": "doublet", "dipole_D": 1.33, "symmetry_number": 1}, "Ru(cyclo[C(CH2CH2)CHCHCHCH])(cyclo[CHCHCHCHN])": {"spin": "doublet", "charges_e": ["Ru +0.31"], "dipole_D": 1.83, "symmetry_number": 1}, "Si(OH)(OSiH3)3": {"spin": "singlet", "reacting_bonds": ["O–H 0.96 Å, order 0.93"], "charges_e": ["O -0.31"], "dipole_D": 0.85, "symmetry_number": 1}}, "reaction_enthalpy_at_298_K_kJ_mol": {"ωB97M-V": -83.4, "PW6B95-D3(BJ)": -78.9, "PBE0-D3(BJ)": -84.4, "r²SCAN-D4": -87.6, "range": "8.7 kJ/mol, 10% of their mean size", "signs": "agree"}, "of_which_zero_point_kJ_mol": -8.6, "reaction_entropy_at_298_K_J_mol_K": 1.3, "ωB97M-V_reaction_free_energy_at_1_bar_kJ_mol": {"100 °C": -84.2, "200 °C": -85.2, "300 °C": -86.5, "400 °C": -88.0}, "paths": [{"whole_spin": "doublet", "tries": 200, "path": "The lowest that one search found. A lower one may exist.", "another_search": "Those tries were in two searches, of which the other gave a path that DFT didn't confirm whole.", "stages": [{"saddle_between": "the reactants' complex and the products' complex, by descents on the potential, whose saddle is like this one", "imaginary_mode_cm-1": "367i", "enthalpy_over_the_free_reactants_at_298_K_kJ_mol": {"ωB97M-V": -39.5, "PW6B95-D3(BJ)": -48.5, "PBE0-D3(BJ)": -47.3, "r²SCAN-D4": -57.1, "range": "17.6 kJ/mol, 37% of their mean size", "signs": "agree"}, "of_which_zero_point_kJ_mol": -1.3, "entropy_at_298_K_J_mol_K": -253.5, "parting": ["C–H 1.16 Å, order 0.79"], "forming": ["O–H 1.47 Å, order 0.20"], "charge_on_the_first_reactants_atoms_e": 0.19, "spin_on_them": 0.29, "structure_Å": "Ru 0.00 0.00 0.00; C -1.45 3.69 0.13; H -1.51 3.13 -0.89; H -0.52 4.27 0.05; H -2.31 4.37 0.16; C -1.46 2.70 1.28; H -1.42 3.29 2.22; H -2.42 2.17 1.31; C -0.33 1.71 1.31; C -0.33 0.50 2.08; H -1.15 0.13 2.68; C 0.95 -0.13 1.93; H 1.27 -1.06 2.39; C 1.74 0.69 1.06; H 2.76 0.49 0.74; C 0.95 1.82 0.68; H 1.26 2.63 0.02; C 0.57 -0.98 -1.87; H 1.57 -1.00 -2.28; C -0.04 -1.94 -1.01; H 0.41 -2.85 -0.62; C -1.36 -1.48 -0.77; H -2.15 -1.96 -0.19; N -1.60 -0.29 -1.44; C -0.43 0.02 -2.10; H -0.37 0.91 -2.72; O -1.90 2.69 -2.24; Si -3.53 2.40 -2.11; O -3.90 1.43 -3.35; Si -3.45 0.14 -4.25; H -2.02 0.24 -4.63; H -4.28 0.16 -5.48; H -3.69 -1.13 -3.52; O -3.97 1.77 -0.69; Si -4.36 0.32 -0.04; H -3.35 -0.08 0.97; H -5.66 0.49 0.66; H -4.51 -0.74 -1.07; O -4.34 3.80 -2.26; Si -3.95 5.24 -2.94; H -3.35 5.06 -4.28; H -2.98 5.97 -2.07; H -5.19 6.04 -3.05"}], "lowest_complexes_found": [{"what": "the products' complex", "enthalpy_over_the_free_reactants_at_298_K_kJ_mol": {"ωB97M-V": -149.1, "PW6B95-D3(BJ)": -146.0, "PBE0-D3(BJ)": -154.1, "r²SCAN-D4": -153.4, "range": "8.1 kJ/mol, 5% of their mean size", "signs": "agree"}, "entropy_at_298_K_J_mol_K": -223.7, "parting": ["C–H 3.55 Å, order 0.00"], "forming": ["O–H 1.00 Å, order 0.90"], "charge_on_the_first_reactants_atoms_e": 0.31, "spin_on_them": 0.97}, {"what": "the reactants' complex", "enthalpy_over_the_free_reactants_at_298_K_kJ_mol": {"ωB97M-V": -120.5, "PW6B95-D3(BJ)": -124.0, "PBE0-D3(BJ)": -119.2, "r²SCAN-D4": -138.8, "range": "19.6 kJ/mol, 16% of their mean size", "signs": "agree"}, "entropy_at_298_K_J_mol_K": -222.5, "parting": ["C–H 1.10 Å, order 0.96"], "forming": ["O–H 2.58 Å, order 0.00"], "other_bonds_between_the_two": ["Ru–O 2.06 Å, order 0.48"], "charge_on_the_first_reactants_atoms_e": 0.5, "spin_on_them": 0.92}]}], "rates": {"caution": "Some of these results are doubtful; see the notes after them.", "°C": [100, 200, 300, 400], "log10_rate_constant_cm3_per_molecule_and_s": {"ωB97M-V": [-14.1, -15.0, -15.5, -15.9], "PW6B95-D3(BJ)": [-12.8, -14.0, -14.7, -15.2], "PBE0-D3(BJ)": [-13.0, -14.1, -14.8, -15.3], "r²SCAN-D4": [-11.6, -13.0, -13.9, -14.5], "range": [2.5, 2.0, 1.6, 1.4]}, "ωB97M-V_log10_chance_per_collision": [-4.4, -5.4, -5.9, -6.3], "ωB97M-V_limited_at_300_°C_by": "a saddle", "ωB97M-V_tunnelling_factor_at_the_highest_saddle": [1.0, 1.0, 1.0, 1.0], "notes_on_the_results": {"caution": ["The other search's path has no rate, and may lie lower, so the real rate may be far higher than the one given."]}}, "doubts": ["Some of these results are doubtful; see the notes after them."], "notes_on_the_results": {"doubts": ["Its highest saddle lies below the free reactants in electronic energy, where transition-state theory overstates the rate. No barrier was sought on the way into the complex before it.", "The other search's path has no rate, and may lie lower, so the real rate may be far higher than the one given."]}, "run_times": ["search over shapes, conformers and spins, with the learned potential OrbMol-v2, 2 runs (25 to 26 atoms): 134 to 200 s each on 16 vCPUs (AMD EPYC, Intel Xeon).", "ωB97X-D3(BJ) relaxations and vibrations, and single points in four functionals, in PySCF, 2 runs (25 to 26 atoms): 6,410 to 8,035 s each on 8 vCPUs (AMD EPYC).", "search over shapes, conformers and spins, with the learned potential OrbMol-v2, 2 runs (17 to 18 atoms): 46 to 70 s each on 4 vCPUs (AMD EPYC, Intel Xeon).", "ωB97X-D3(BJ) relaxations and vibrations, and single points in four functionals, in PySCF, 2 runs (17 to 18 atoms): 841 to 2,027 s each on 16 vCPUs (AMD EPYC, Intel Xeon).", "search for a reaction's path, with the learned potential OrbMol-v2 (43 atoms): 3,673 s on 16 vCPUs (AMD EPYC).", "ωB97X-D3(BJ) saddle search and vibrations, and single points in four functionals, in PySCF (43 atoms): 41,192 s on 32 vCPUs (Intel Xeon).", "ωB97X-D3(BJ) relaxation of a complex, its vibrations, and single points in four functionals, in PySCF, 4 runs (43 atoms): 34,571 to 38,798 s each on 32 vCPUs (AMD EPYC, Intel Xeon).", "search for a reaction's path, with the learned potential OrbMol-v2 (43 atoms): 1,488 s on 32 vCPUs (AMD EPYC).", "single points along a path in PySCF, with no result as it passed its time limit: 60,004 s on 32 vCPUs (Intel Xeon).", "ωB97X-D3(BJ) single points along a path, and a saddle search from its top, in PySCF (43 atoms): 52,008 s on 60 vCPUs (Intel Xeon)."]}